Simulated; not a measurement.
{"series": "Adsorption of the hydrides of Si, P, S and Cl on Ge(100)-(2×1), with one SH and one H on each dimer, and every SH on the same side of the row", "what_changes": "the element", "about": "These values are gathered from the members' own records, and the series may have further members that aren't given here. A pair of members is compared in the methods that have both. The methods disagree on it if two put it in opposite orders, each by more than any stated margin, and it's otherwise too close to tell if one is within that margin. Signs are counted likewise. A percentage is null where the mean size is within the margin. Agreement between methods doesn't show that they're right.", "quantities": [{"quantity": "adsorption energy, in eV", "methods_and_checks": ["Plane-wave PAW DFT, with one adsorbate in a periodic slab's cell. A learned potential proposed the poses, r²SCAN+rVV10 relaxed the best, and the other functionals took its lowest structure, which they relaxed again on metals and left as it was elsewhere, so another form may be lower in them. Each value is for the lowest structure found in which the adsorbate stays whole, counted from the clean slab and the free adsorbate, and is negative for binding. A member that reacted in every start, or in effect in its lowest structure, is missing. Reactions weren't searched for and no barrier was calculated, so a member with no remark on a lower product may be only metastable too. Members can also differ in their cell, as each one's coverage shows, and unlike surfaces in their slab's thickness and in how fully they're ended."], "members": [{"member": "SiH4", "note": "0.8 per nm²; no bond to the surface; its class is unchecked against measurements", "r²SCAN+rVV10": -0.2, "rev-vdW-DF2": -0.17, "RPBE-D3": -0.17, "HSE06-D3": -0.28, "ωB97M-V": -0.25}, {"member": "PH3", "note": "0.8 per nm²; no bond to the surface; its class is unchecked against measurements", "r²SCAN+rVV10": -0.23, "rev-vdW-DF2": -0.21, "RPBE-D3": -0.19, "HSE06-D3": -0.31, "ωB97M-V": -0.28}, {"member": "H2S", "note": "0.8 per nm²; hydrogen-bonded; its class is unchecked against measurements", "r²SCAN+rVV10": -0.26, "rev-vdW-DF2": -0.25, "RPBE-D3": -0.28, "HSE06-D3": -0.34, "ωB97M-V": -0.27}, {"member": "HCl", "note": "0.8 per nm²; hydrogen-bonded; its class is unchecked against measurements", "r²SCAN+rVV10": -0.34, "rev-vdW-DF2": -0.33, "RPBE-D3": -0.32, "HSE06-D3": -0.36, "ωB97M-V": -0.25}], "agreement": {"margin": 0.05, "all methods": {"on_each_member's_sign": {"agree": 4, "disagree": 0}, "on_each_pair's_order": {"agree": 0, "disagree": 0, "too_close_to_tell": 6}}, "rev-vdW-DF2 against r²SCAN+rVV10": {"on_each_member's_sign": {"agree": 4, "disagree": 0}, "on_each_pair's_order": {"agree": 4, "disagree": 0, "too_close_to_tell": 2}, "mean_difference": 0.0175, "mean_absolute_difference_as_percent_of_the_mean_size": 6.8, "mean_absolute_difference_in_changes_between_members_as_percent_of_their_mean_size": 15.6}, "RPBE-D3 against r²SCAN+rVV10": {"on_each_member's_sign": {"agree": 4, "disagree": 0}, "on_each_pair's_order": {"agree": 3, "disagree": 0, "too_close_to_tell": 3}, "mean_difference": 0.0175, "mean_absolute_difference_as_percent_of_the_mean_size": 10.7, "mean_absolute_difference_in_changes_between_members_as_percent_of_their_mean_size": 42.2}, "HSE06-D3 against r²SCAN+rVV10": {"on_each_member's_sign": {"agree": 4, "disagree": 0}, "on_each_pair's_order": {"agree": 2, "disagree": 0, "too_close_to_tell": 4}, "mean_difference": -0.065, "mean_absolute_difference_as_percent_of_the_mean_size": 25.2, "mean_absolute_difference_in_changes_between_members_as_percent_of_their_mean_size": 40.0}, "ωB97M-V against r²SCAN+rVV10": {"on_each_member's_sign": {"agree": 4, "disagree": 0}, "on_each_pair's_order": {"agree": 0, "disagree": 0, "too_close_to_tell": 6}, "mean_difference": -0.005, "mean_absolute_difference_as_percent_of_the_mean_size": 19.4, "mean_absolute_difference_in_changes_between_members_as_percent_of_their_mean_size": 102.2}}}]}